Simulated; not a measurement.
{"formula": "LaY3B24", "space_group": "Pmmm", "property": "Bader charges", "method": {"name": "r²SCAN, with Bader's analysis of the density", "program": "our DFT code", "known_error": "In our tests on over 100 crystals, our DFT code's and VASP's mean charges of an element differed by 0.01 e in the median, and by about 0.3 e at most, in perchlorates, where our DFT code's match a calculation with all the electrons."}, "notes": ["A Bader charge is not an oxidation state: in a salt it's usually smaller, and in an alloy it also counts how the atoms share the space.", "Our own script averages the atoms' charges, and gives any maximum of the density on a bond between two like atoms of a non-metal or metalloid to those atoms.", "Electrons between the atoms, as in an electride, count as an atom's unless the density has a maximum there."], "structure": {"cell": {"a": 4.105, "b": 5.817, "c": 11.592}, "sites": [["La", "1a", 0, 0, 0], ["Y", "1c", 0, 0, 0.5], ["Y", "2r", 0, 0.5, 0.2468], ["B", "2k", 0.1991, 0.5, 0], ["B", "2l", 0.199, 0.5, 0.5], ["B", "4v", 0.5, 0.1497, 0.327], ["B", "4v", 0.5, 0.1508, 0.1765], ["B", "4v", 0.5, 0.3504, 0.425], ["B", "4v", 0.5, 0.3496, 0.0758], ["B", "4w", 0.199, 0, 0.2522]], "relaxed_in": "r²SCAN", "starting_structure": "a guess, made by putting other elements into another crystal's structure, and relaxing or resizing it with learned potentials"}, "values": {"mean_charges_e": {"La": 1.75, "Y": 1.93, "B": -0.31}, "mean_basin_volumes_Å3": {"La": 19.3, "Y": 15.2, "B": 8.8}}, "ground_state": {"method": "r²SCAN", "program": "our DFT code", "energy_above_hull_meV_per_atom": 11, "magnetic_order": "none"}, "run_times": {"this_property": ["Our DFT code, r²SCAN single point with Bader charges (28 atoms, 324 k-points): 17 s on 16 vCPUs (AMD EPYC)."]}}